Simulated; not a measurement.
{"formula": "Ti3Pt4Si4", "space_group": "Immm", "property": "orbital make-up of the electronic states", "method": {"name": "r²SCAN, with Löwdin's projections of the states", "program": "our DFT code", "known_error": "In our tests on 61 crystals, our DFT code and VASP agreed within 0.05 eV on a centre and 1 point on a share nine times in ten, but another choice of orbitals often changes a share by 10 to 60% of itself, and typically moves a centre by 0.1 eV, or by 0.3 for an early metal's d and 0.7 for a metal's p."}, "notes": ["Our DFT code projects the states on free atoms' orbitals, made orthogonal by Löwdin's method, and our own script averages over energy, so counts and shares are approximate.", "A shell's centre is the mean energy of the middle 80% of its filled states, over all its element's atoms, and its marks are the means around their 10% and 90% points. Its count includes its share of the bonds, so a formally empty shell has one too.", "Energies are from the Fermi level, and states are counted down to −12 eV, or −17 for Ti 3d and Si 3p. A shell may have gaps between its marks, so its centre is a mean and needn't be a level. Weight in a distant band can pull a mark far out, and the centre too.", "Densities of states are of both spins, and are converged to about 5%, except beside narrow peaks and in dips. Those at the Fermi level are averaged over about 0.1 eV, so beside a steep edge they take in its tail.", "The rest of the states lies in shells that aren't named, such as most elements' outer s, or in no orbital, as between the atoms. Most metals' empty p shells aren't projected on, so their neighbours' counts and shares take in part of that weight.", "These states are calculated without spin–orbit coupling, which would split Pt 5d.", "The remaining notes are on the crystal's structure and ground state.", "r²SCAN can give a metal moments that are too large, or that the real one lacks, and can choose the wrong order."], "structure": {"cell": {"a": 3.88, "b": 6.793, "c": 12.68}, "sites": [["Ti", "2a", 0, 0, 0], ["Ti", "4j", 0.5, 0, 0.3864], ["Pt", "8l", 0, 0.2942, 0.3291], ["Si", "4h", 0, 0.1779, 0.5], ["Si", "4i", 0, 0, 0.218]], "relaxed_in": "r²SCAN", "starting_structure": "a guess, made by putting other elements into a known structure and scaling its cell"}, "values": {"filled_shells": {"Ti 3d": {"electrons_per_atom": 2.9, "centre_eV": -2.13, "lower_mark_eV": -6.1, "upper_mark_eV": -0.4}, "Pt 5d": {"electrons_per_atom": 9.0, "centre_eV": -4.92, "lower_mark_eV": -7.2, "upper_mark_eV": -2.5}, "Si 3p": {"electrons_per_atom": 3.0, "centre_eV": -4.72, "lower_mark_eV": -7.9, "upper_mark_eV": -1.4}}, "states_at_the_fermi_level_per_eV_per_atom": 0.49, "mean_states_per_eV_per_atom_in_ranges_from_the_fermi_level": {"−1.5 to 0 eV": 0.43, "−0.3 to 0 eV": 0.34, "0 to 0.3 eV": 0.51, "0 to 1.5 eV": 0.84}, "shares_at_the_fermi_level_percent": {"Ti 3d": 62, "Pt 5d": 19, "Si 3p": 12, "the rest": 6}, "states_at_the_fermi_level_per_eV_per_atom_of_its_element": {"Ti 3d": 1.1, "Pt 5d": 0.26, "Si 3p": 0.16}}, "ground_state": {"method": "r²SCAN", "program": "our DFT code", "energy_above_hull_meV_per_atom": 99, "magnetic_order": "antiferromagnetic"}, "notes_on_the_results": {"notes": ["Within 1.5 eV of the Fermi level the density of states, per eV and atom and averaged over about 0.1 eV, is highest (1.14) at +1.30 eV. Within 1.5 eV of the Fermi level it is lowest (0.22) at −0.25 eV."]}, "run_times": {"this_property": ["Our DFT code, r²SCAN single point with density of states (22 atoms, 180 k-points, 1,089-point k-mesh for the density of states, spin-polarised): 2.0 min on 16 vCPUs (AMD EPYC)."]}}